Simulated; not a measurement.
{"film": "amorphous In–Ga–Zn oxide (In:Ga:Zn = 5:1:6)", "defect": "one Cl in place of an O", "series": "Cl atoms in place of O in amorphous In–Ga–Zn oxide (In:Ga:Zn = 5:1:6), from site to site", "method": "Plane-wave PAW DFT in our DFT code, at the one k-point (¼, ¼, ¼) and at the film's own fixed lattice. r²SCAN found the structures, with the middle of a smooth cutoff at 330 eV in the searches and then at 540 eV. HSE06, DD-PBE0 and HISS are single points at those structures, at 510 eV. DD-PBE0 has 1/ε∞ = 0.256 of exact exchange, by the film's calculated ε∞, and HISS is a double range-separated hybrid. An even number of electrons was relaxed without spin, and then tested for a lower magnetic state in r²SCAN, but not in the hybrids. \"HSE06, relaxed\" is no single point, but has each structure converged again in HSE06. At each charge DFT relaxed starting structures about the site. Where a first round of those gave a form of the wanted sort, with an even number of electrons, a learned potential proposed more. The lowest form of that sort was taken, which needn't be the lowest in the cell. Where hops were searched, it then settled, step by step, into any lower minimum that it reaches with its charge kept, either over less than 0.2 eV or, if that minimum is no hop away, by a way no higher than its lowest hop. The film wasn't annealed about it. At +1 it's the ion Cl⁻ at the chosen O's site, or within 2.5 Å of it. At −1, r²SCAN searched for a form that traps two further electrons on metals, of which one lies within 4.2 Å of that site or of the ion. Where there is none, or the level (+1/−1) lies over the conduction edge, it's a shallow donor as far as this search shows, and any such trap is at most metastable. Its starts had the ion at or beside its site, so that form and level are for an ion that has had no time to diffuse away. Parting into a neutral vacancy and a distant ion is often lower, and is estimated apart, where both were calculated. That adds the vacancy's formation energy to that of the added ion that is its cell's lowest in r²SCAN, with no interaction or barrier. Charge 0 wasn't searched, since all three traps of one electron that we tested gave it to the band in a larger cell. A hop moves the defect by over 1.5 Å, or changes which anions are bonded to each other. It keeps its charge all the way, and in r²SCAN has a barrier back of at least 0.15 eV. Ways on which the charge leaves for a band weren't aimed at, and don't count. A move of under 2.5 Å counts only if the ion both loses a metal and gains one. Changing places with an O was hardly searched. A hop may only cross the void that it's in, and leaving that can take several times as much, so the lowest doesn't show how mobile it is. Its hops were aimed at places between the film's atoms. Most leave its own site vacant, though an O may move in. Those by way of a second vacancy, which may be far lower, weren't searched. A hop's barrier is r²SCAN's highest saddle over the start, with no zero-point energy or correction for images. Where it has several, those within 0.1 eV of that one were tested too, and some lower ones, as where its prefactor is large. Its rate adds the waiting time over any of them that lengthens the wait by a quarter or more in some method. An untested one may still be the slowest. A rate is along that one way, and counts no time in any minimum but the start. A hop's end may fall further. A single hop may be undone, so these aren't the activation energies of diffusion. Climbing-image nudged elastic bands (NEBs) ran towards the likeliest neighbouring minima. A saddle was sought at each hump, and any that converged was relaxed down both sides, until saddles, or NEBs with no hump, joined the two ends, or a few rounds had run. The lowest hops found are given, with each sort of end in turn. Rates are from harmonic transition-state theory with quantum modes and no thermal expansion, times Skodje and Truhlar's tunnelling factor for a parabolic barrier. A prefactor is one saddle's rate divided by exp(−barrier/kT), so it includes the zero-point energy, which the barrier leaves out. Every method's rate has r²SCAN's prefactor, in which any other mode within 15 cm⁻¹ of zero counts as 15. The modes are the whole cell's, at the lower cutoff. Structures and charges are r²SCAN's. A way that was still unjoined after a few rounds of NEBs was dropped, unless those put it under every joined hop, in which case more were run. In, Ga and Zn count as bonded to O, F or N within 2.65, 2.35 and 2.5 Å, and to Cl within 0.35 more. Two anions are bonded within 2.1 Å, or 2.3 with Cl. A metal's count of O leaves out an added O₂. Its bond to O is broken or made if it passes that length by 0.15 Å on both sides.", "film's_making": "The film is modelled by 7 cubic, periodic and stoichiometric cells of 162 atoms, with no surface and no hydrogen of their own. A learned potential cooled each from a melt, at 10 K/ps from 1,900 to 700 K, at no pressure. 1 more of this film's cells was dropped for beginning to crystallise. r²SCAN relaxed the cells to zero pressure, though a cube keeps a shear stress of about 1 GPa, and aged them: it put a vacancy (neutral, and +2) or a proton at each O, or a hydride beside each metal atom, relaxed, undid that and relaxed again, and kept any form that was over 0.04 eV lower with no O–O or metal–metal bond. A wider search can still find lower ones. A sputtered or ALD film isn't made so, and its structure may differ.", "known_errors": "At 14 sites of seven such defects in two compositions, r²SCAN's search was repeated with about twice the starts and paths. Two, of F and Cl in an O's place, found lower starts and hadn't ended. Of the others' 14 lowest barriers, eight stayed within 0.05 eV, and six fell, by 3 to 23%, so a lower hop is often missed. Converged again in cells four times as large, in r²SCAN at the lower cutoff, 13 barriers moved by 0.06 eV (root mean square; 4% of their mean), and one of them by about 20%. Another, which moves 26 atoms, didn't converge there. At the same structures, 94 r²SCAN barriers, none of them O₂'s, differed in VASP by 0.05 eV (root mean square; 4% of their mean), and the oxide ion's by 9%. Against the RPA at the same structures, 131 barriers of F, Cl, N₂ and the oxide ion differed by 8% in r²SCAN, 4% in HSE06, 5% in DD-PBE0 and 14% in HISS (root mean squares, over their mean of 1.3 eV). These defects' prefactors weren't tested, and nor was the harmonic approximation.", "lab_check": "We know of no measured barrier or rate that is surely this defect's, so these values are unchecked.", "cell": {"atoms": "In30 Ga6 Zn36 O90", "side_Å": 12.75, "film's_density_g/cm³": 6.14}, "site": "cell 4, site 151 (In2Ga), an O that was chosen at random, apart from its cell's others", "charges": [{"charge": "+1", "start": {"it_is": "a chloride ion", "its_anions": [{"atom": "Cl", "its_metals_(and_how_many_O_each_has)": "Ga at 2.24 Å (3 O), In at 2.47 Å (4 O)", "Bader_charge_e": -0.6}]}, "search": "39 relaxations at neighbouring places, 36 NEBs and 32 saddles, some of which may be the same", "hops": [{"hop": "Cl moves to another place", "its_move_Å": 2.98, "its_metals": {"kept": "In", "lost": "Ga", "gained": "InZn2"}, "from_its_site_at_the_start_and_the_end_Å": [0.5, 2.8], "an_O_ends_within_1_Å_of_where_it_was": false, "saddles_on_the_way": 4, "film's_change": {"furthest_move": "Cl by 2.98 Å", "move_over_0.5_Å": "1 Cl, 5 O, 2 Zn and 1 Ga", "bonds_broken": "1 Ga–O and 4 Zn–O", "bonds_made": "1 Ga–O and 4 Zn–O"}, "saddle": {"its_unstable_mode_moves_most": "Cl", "its_anions": [{"atom": "Cl", "its_metals_(and_how_many_O_each_has)": "In at 2.41 Å (3 O), Zn at 2.48 Å (4 O), Ga at 2.63 Å (4 O), Zn at 2.80 Å (4 O)", "Bader_charge_e": -0.67}], "atoms_within_3.5_Å_of_the_moving_Cl_xyz": "Cl 0.00 0.00 0.00; In -0.62 0.85 2.17; Zn -0.49 -1.51 -1.90; Ga 1.75 1.10 -1.62; O 0.44 0.35 -2.67; Zn -2.39 -1.44 0.25; O 2.78 0.66 -0.14; O -2.34 -0.20 1.86; O -0.83 -2.87 -0.37; Zn 2.60 -0.15 1.64; O -2.35 -1.04 -1.73; O 1.22 0.34 2.88", "imaginary_wavenumber_cm⁻¹": 78}, "end": {"it_is": "a chloride ion", "its_anions": [{"atom": "Cl", "its_metals_(and_how_many_O_each_has)": "Zn at 2.46 Å (4 O), In at 2.59 Å (3 O), Zn at 2.59 Å (4 O), In at 2.72 Å (4 O)", "Bader_charge_e": -0.67}]}, "end_over_the_start_eV": {"r²SCAN": 1.53, "HSE06": 1.65, "DD-PBE0": 1.65, "HISS": 1.75, "HSE06, relaxed": 1.65}, "barrier_eV": {"r²SCAN": 1.74, "HSE06": 1.8, "DD-PBE0": 1.8, "HISS": 1.84, "HSE06, relaxed": 1.8}, "barrier's_range_across_methods": {"eV": 0.1, "percent_of_their_mean": 6}, "zero-point_change_eV": 0.02, "rates": {"100 °C": {"prefactor_THz": 2.6, "log10_of_the_rate_per_second": {"r²SCAN": -11.1, "HSE06": -11.9, "DD-PBE0": -11.8, "HISS": -12.4, "HSE06, relaxed": -11.9}, "range_in_decades": 1.3}, "250 °C": {"prefactor_THz": 3.1, "log10_of_the_rate_per_second": {"r²SCAN": -4.3, "HSE06": -4.8, "DD-PBE0": -4.8, "HISS": -5.2, "HSE06, relaxed": -4.8}, "range_in_decades": 1.0}, "400 °C": {"prefactor_THz": 3.3, "log10_of_the_rate_per_second": {"r²SCAN": -0.5, "HSE06": -0.9, "DD-PBE0": -0.9, "HISS": -1.2, "HSE06, relaxed": -0.9}, "range_in_decades": 0.7}}}], "barriers_of_the_other_hops_that_were_found,_in_r²SCAN_at_the_lower_cutoff_eV": [1.96, 2.41], "notes": ["While its hops were searched, it settled 0.45 eV under the first search's lowest form, in r²SCAN, and they start from there."]}], "note_on_the_runs": "A run of rough relaxations has up to four, with the time of all and the steps of the longest.", "run_times": ["rough r²SCAN relaxations of a search, in our DFT code, 11 runs (162 atoms): 332 to 2,925 s each on 4 vCPUs (AMD EPYC, AMD EPYC 9755, Intel Xeon).", "rough r²SCAN bands, with their saddles and descents, in our DFT code, 36 runs (162 atoms): 181 to 5,283 s each on 4 vCPUs (AMD EPYC, AMD EPYC 9755, Intel Xeon).", "r²SCAN saddle search and single point, in our DFT code (162 atoms): 419 s on 8 vCPUs (Intel Xeon).", "single points in HSE06, DD-PBE0, HISS, with the search for lower states, in our DFT code, 2 runs (162 atoms): 707 to 1,942 s each on 16 vCPUs (AMD EPYC, Intel Xeon).", "HSE06 saddle search and single point, in our DFT code (162 atoms): 750 s on 16 vCPUs (AMD EPYC).", "r²SCAN relaxation and single point, in our DFT code (162 atoms): 265 s on 8 vCPUs (Intel Xeon).", "HSE06 relaxation and single point, in our DFT code (162 atoms): 528 s on 16 vCPUs (Intel Xeon).", "the whole cell's rough r²SCAN force constants, by finite differences, in our DFT code, 2 runs (162 atoms): 213 to 217 s each on one H100."]}